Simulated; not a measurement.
{"formula": "Tl2RaO2", "space_group": "R-3m", "property": "effective masses", "method": {"name": "r²SCAN+rVV10 without spin–orbit coupling or phonons, as the bare bands' conductivity masses, averaged over each edge's carriers at 300 K", "program": "The DFT code and BoltzTraP2 26.3.1", "known_error": "In our tests against HSE06 with spin–orbit coupling, r²SCAN's mean masses were 8% off for the electrons of 12 semiconductors and 13% off for the holes of nine, which were mostly too light."}, "notes": ["A carrier's mass is the harmonic mean over directions.", "The distance to the next band is the least at one k-point, among the states within 0.1 eV of the edge.", "Spin–orbit coupling on its heavy atoms can change the masses markedly.", "Coordinates of k are in the reciprocal axes of the conventional cell.", "The remaining notes are on the crystal's structure and ground state.", "Nearly all the compounds of Ra from which the hull is built are copies of like elements' compounds, so a missing competing phase is likelier than usual.", "The gap in r²SCAN+rVV10 is typically 20 to 30% too narrow, by our tests.", "With spin–orbit coupling a gap in r²SCAN+rVV10 is usually too narrow, so it needn't be nearer the real one than the gap without."], "values": {"electron_mass_mₑ": 0.23, "electron_masses_by_direction_mₑ": {"in the ab plane": 0.3, "along c": 0.15}, "electron_density_of_states_mass_mₑ": 0.23, "effective_density_of_conduction_states_at_300_K_per_cm3": 2.8e+18, "conduction_bottom_at": "Γ", "distance_to_the_next_conduction_band_eV": 2.94, "hole_mass_mₑ": 0.67, "hole_masses_by_direction_mₑ": {"in the ab plane": 0.8, "along c": 0.5}, "hole_density_of_states_mass_mₑ": 2.8, "effective_density_of_valence_states_at_300_K_per_cm3": 1.2e+20, "valence_top_at": "near k = (0, 0.28, 1.1)", "distance_to_the_next_valence_band_eV": 0.78}, "structure": {"cell": {"a": 3.819, "c": 27.429}, "sites": [["Tl", "6c", 0, 0, 0.2209], ["Ra", "3a", 0, 0, 0], ["O", "6c", 0, 0, 0.3933]], "relaxed_in": "r²SCAN+rVV10", "starting_structure": "a guess, made by putting other elements into another crystal's structure, with its cell estimated from like compounds, by learned potentials and a fit to DFT's volumes"}, "ground_state": {"method": "r²SCAN+rVV10", "program": "dft", "energy_above_hull_meV_per_atom": 14, "magnetic_order": "none"}, "run_times": {"this_property": ["r²SCAN+rVV10 single point with band energies, 4 runs (5 atoms, 100 k-points): from 15 s (bands at 1 k-point) to 28 s (bands at 243 k-points) on 4 vCPUs (Intel Xeon), summing to 90 s.", "r²SCAN+rVV10 single point with band energies, 3 runs (5 atoms, 100 k-points): from 7 s (bands at 285 k-points) to 14 s (bands at 320 k-points) on 16 vCPUs (Intel Xeon), summing to 30 s.", "BoltzTraP2, band interpolation and Boltzmann transport (5 atoms, 2 bands, 656 irreducible k-points): 39 s on 4 vCPUs (Intel Xeon).", "Together these used 17 vCPU-minutes."]}}